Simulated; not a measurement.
{"reaction": "MoCp2Cl2 + CH3OH → Mo(CH3O)Cp2Cl + HCl", "what": "Protolysis in the gas: the CH3O of CH3OH takes the place of Cl on Mo, and that leaves with its H.", "abbreviations": {"Cp": "cyclopentadienyl, C5H5"}, "about": "One reaction of two uncharged molecules in the gas. The first is a precursor for atomic layer or chemical vapour deposition, a fragment of one or the product of its earlier exchanges, and the other a co-reactant, etchant, by-product or radical that it may meet. Such reactions run where doses overlap, and are only analogues of those on a surface. The reaction was listed by rule, so the same pair may react faster in another way, and its molecules may never have been made. Each is taken as a monomer, though some, such as BH3 and many of Al's, dimerise. Formulas show which atoms are joined, and no multiple bonds.", "method": {"program": "PySCF 2.15.1, in Gaussian basis sets with density fitting. Elements beyond Kr have scalar-relativistic core potentials, and lighter ones no relativity.", "search": "The learned potential OrbMol-v2 searched each molecule's shapes, conformers and spins. It sought the path from random guesses with the bonds half made, and by drawing the free molecules together, and followed each saddle down on both sides. Isomers of one complex are taken to interconvert freely.", "structures": "The lowest few forms of each molecule and the lowest path's saddles were relaxed in ωB97X-D3(BJ), in def2-TZVP with def2-SVP on C and H. So were that path's intermediates, and the reactants' complex and the deepest one where the potential binds them by over 34 kJ/mol, in one whole spin. That functional also gave the harmonic vibrations (by finite differences), the dipoles, the Mayer bond orders and the Hirshfeld charges, whose free atoms are spherical, spin-restricted Hartree–Fock ones.", "energies": "Single points on those structures in def2-TZVPD, with no counterpoise correction. ωB97M-V is the main method, and each molecule has the spin that is lowest in it. Open shells are unrestricted, and so is a singlet saddle, pair's complex or molecule with a partly filled d shell, where ωB97X-D3(BJ) finds that lower. Those states were tested for stability only in that functional, from which the others start. The d⁰ molecules of Cr, Ru and Os were tested too, unless a doubt says otherwise, but are taken as open shells only where all four functionals prefer that by 8 kJ/mol or more, since exact exchange favours it. Other singlet molecules are restricted and untested. r²SCAN has no exact exchange, and usually puts barriers too low. Spin–orbit coupling is left out, but for the levels of free O, OH and halogen atoms, which are from separate first-order PBE0 runs in our DFT code.", "thermal_terms": "Ideal gases at 1 bar, of rigid rotors with unscaled harmonic vibrations, each in one conformer. The entropy of modes under about 100 cm⁻¹ is damped by Grimme's formula. All the methods share these terms.", "rates": "Transition-state theory from the free reactants over each saddle, with Eckart's tunnelling. That is in series with their meeting, as hard spheres 5 Å across, and with the products' parting, by detailed balance with such a meeting (or for a single product, with its falling apart at kT/h). They're forward rates, in the limit of high pressure, with any complex in a steady state. An error of 10 kJ/mol changes one eightfold at 300 °C. The shared entropies' error can be tenfold too, and isn't in the spread."}, "known_errors": ["Against measurements on small molecules, ωB97M-V missed three of our five marks. Its reaction enthalpies are off by 7 kJ/mol on average (8%) in 27 cases with no transition metal, which passed, and by 20 (24%) in 14 with one, which missed. Its 16 rates of abstraction are off threefold on average, which passed. Its 12 other rates are off twentyfold, and their changes between like cases by 106%, which missed. The worst are its only two of transition metals: Ti(NMe2)4 with NH3 is ten million times too slow, for no known reason, and Fe(CO)4 with H2, which changes spin, 20,000 times too fast. Its 20 activation energies are off by 7 kJ/mol (42%), which missed. In that order CCSD(T), which lacks that Ti case, is off by 6%, 16%, elevenfold, eightfold and 21%. Four more cases have no calculated rate. Nearly all the rates are of silanes and germanes, and none is of Mo, W, Ru, Rh or Ir, nor of an exchange between centres, a silylation, an addition to an oxo or a transfer of O.", "In 47 random cases with a rate, most of them small, a separate search from other random starts gave one over ten times higher in 1 (2%), by 300,000 times, and over ten times lower in 2.", "DFT refines only the potential's lowest saddle for a stage, unless that fails. "], "molecules": {"MoCp2Cl2": {"spin": "singlet", "reacting_bonds": ["Mo–Cl 2.44 Å, order 0.91"], "charges_e": ["Mo +0.50"], "dipole_D": 7.45, "symmetry_number": 1}, "CH3OH": {"spin": "singlet", "reacting_bonds": ["H–O 0.96 Å, order 0.98"], "dipole_D": 1.78, "symmetry_number": 1}, "Mo(CH3O)Cp2Cl": {"spin": "singlet", "reacting_bonds": ["Mo–O 2.01 Å, order 0.84"], "charges_e": ["Mo +0.56"], "dipole_D": 6.19, "symmetry_number": 1}, "HCl": {"spin": "singlet", "reacting_bonds": ["H–Cl 1.28 Å, order 0.99"], "dipole_D": 1.26, "symmetry_number": 1}}, "reaction_enthalpy_at_298_K_kJ_mol": {"ωB97M-V": 67.4, "PW6B95-D3(BJ)": 66.8, "PBE0-D3(BJ)": 68.1, "r²SCAN-D4": 52.1, "range": "16.0 kJ/mol, 25% of their mean size", "signs": "agree"}, "of_which_zero_point_kJ_mol": -10.9, "ωB97M-V_reaction_free_energy_at_1_bar_kJ_mol": {"100 °C": 80.6, "200 °C": 83.9, "300 °C": 87.0, "400 °C": 89.9}, "paths": [{"whole_spin": "singlet", "tries": 256, "path": "The lowest found. A lower one may exist.", "stages": [{"saddle_between": "the reactants' complex and the products' complex, by descents on the potential, whose saddle is like this one", "imaginary_mode_cm-1": "177i", "enthalpy_over_the_free_reactants_at_298_K_kJ_mol": {"ωB97M-V": 91.3, "PW6B95-D3(BJ)": 89.3, "PBE0-D3(BJ)": 93.8, "r²SCAN-D4": 85.3, "range": "8.5 kJ/mol, 9% of their mean size", "signs": "agree"}, "of_which_zero_point_kJ_mol": 4.1, "entropy_at_298_K_J_mol_K": -173.1, "parting": ["Mo–Cl 3.21 Å, order 0.35", "H–O 0.99 Å, order 0.86"], "forming": ["Mo–O 2.98 Å, order 0.17", "H–Cl 1.97 Å, order 0.18"], "charge_on_the_first_reactants_atoms_e": 0.07, "structure_Å": "Mo 0.00 0.00 0.00; C -0.52 0.31 -2.17; H 0.11 -0.16 -2.92; C -0.33 1.63 -1.67; H 0.50 2.29 -1.92; C -1.26 1.86 -0.65; H -1.32 2.75 -0.03; C -2.09 0.68 -0.55; H -2.96 0.57 0.08; C -1.63 -0.28 -1.49; H -2.06 -1.26 -1.69; C -0.02 0.80 2.15; H 0.03 1.87 2.35; C 1.09 -0.08 2.09; H 2.13 0.24 2.16; C 0.63 -1.37 1.77; H 1.26 -2.24 1.60; C -0.79 -1.34 1.61; H -1.43 -2.19 1.40; C -1.19 0.01 1.90; H -2.21 0.37 1.99; Cl 0.92 -2.01 -1.01; Cl 2.06 2.41 0.48; C 3.53 -0.21 -1.72; H 3.82 -0.50 -0.70; H 3.34 -1.13 -2.29; H 4.38 0.33 -2.19; O 2.36 0.58 -1.73; H 2.49 1.32 -1.10"}], "lowest_complexes_found": [{"what": "the reactants' complex", "enthalpy_over_the_free_reactants_at_298_K_kJ_mol": {"ωB97M-V": -41.4, "PW6B95-D3(BJ)": -39.7, "PBE0-D3(BJ)": -40.5, "r²SCAN-D4": -40.1, "range": "1.7 kJ/mol, 4% of their mean size", "signs": "agree"}, "entropy_at_298_K_J_mol_K": -154.0, "parting": ["Mo–Cl 2.46 Å, order 0.83", "H–O 0.98 Å, order 0.91"], "forming": ["Mo–O 3.80 Å, order 0.00", "H–Cl 2.21 Å, order 0.13"], "charge_on_the_first_reactants_atoms_e": 0.06}]}], "rates": {"°C": [100, 200, 300, 400], "log10_rate_constant_cm3_per_molecule_and_s": {"ωB97M-V": [-28.3, -25.5, -23.6, -22.3], "PW6B95-D3(BJ)": [-28.0, -25.3, -23.5, -22.2], "PBE0-D3(BJ)": [-28.7, -25.8, -23.9, -22.5], "r²SCAN-D4": [-27.5, -24.8, -23.1, -21.9], "range": [1.2, 1.0, 0.8, 0.6]}, "ωB97M-V_log10_chance_per_collision": [-18.9, -16.2, -14.3, -13.1], "ωB97M-V_limited_at_300_°C_by": "a saddle", "ωB97M-V_tunnelling_factor_at_the_highest_saddle": [1.0, 1.0, 1.0, 1.0]}, "run_times": ["search over shapes, conformers and spins, with the learned potential OrbMol-v2, 3 runs (2 to 23 atoms): 10 to 329 s each on 4 vCPUs (AMD EPYC).", "ωB97X-D3(BJ) relaxations and vibrations, and single points in four functionals, in PySCF, 2 runs (23 to 27 atoms): 3,498 to 5,072 s each on 16 vCPUs (AMD EPYC, Intel Xeon).", "ωB97X-D3(BJ) relaxations and vibrations, and single points in four functionals, in PySCF, 2 runs (2 to 6 atoms): 8 to 31 s each on 4 vCPUs (AMD EPYC).", "search over shapes, conformers and spins, with the learned potential OrbMol-v2 (27 atoms): 426 s on 16 vCPUs (AMD EPYC).", "search for a reaction's path, with the learned potential OrbMol-v2, 2 runs (29 atoms): 2,945 to 2,950 s each on 16 vCPUs (AMD EPYC).", "ωB97X-D3(BJ) saddle search and vibrations, and single points in four functionals, in PySCF (29 atoms): 4,216 s on 16 vCPUs (AMD EPYC).", "ωB97X-D3(BJ) relaxation of a complex, its vibrations, and single points in four functionals, in PySCF (29 atoms): 5,454 s on 16 vCPUs (AMD EPYC)."]}